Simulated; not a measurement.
{"reaction": "AlF3 + CH3SH → Al(CH3S)F2 + HF", "what": "Protolysis in the gas: the CH3S of CH3SH takes the place of F on Al, and that leaves with its H.", "about": "One reaction of two uncharged molecules in the gas. The first is a precursor for atomic layer or chemical vapour deposition, a fragment of one or the product of its earlier exchanges, and the other a co-reactant, etchant, by-product or radical that it may meet. Such reactions run where doses overlap, and are only analogues of those on a surface. The reaction was listed by rule, so the same pair may react faster in another way, and its molecules may never have been made. Each is taken as a monomer, though some, such as BH3 and many of Al's, dimerise. Formulas show which atoms are joined, and no multiple bonds.", "method": {"program": "PySCF 2.15.1, in Gaussian basis sets with density fitting. Elements beyond Kr have scalar-relativistic core potentials, and lighter ones no relativity.", "search": "The learned potential OrbMol-v2 searched each molecule's shapes, conformers and spins. It sought the path from random guesses with the bonds half made, and by drawing the free molecules together, and followed each saddle down on both sides. Isomers of one complex are taken to interconvert freely.", "structures": "The lowest few forms of each molecule and the lowest path's saddles were relaxed in ωB97X-D3(BJ), in def2-TZVP with def2-SVP on C and H. So were that path's intermediates, and the reactants' complex and the deepest one where the potential binds them by over 34 kJ/mol, in one whole spin. That functional also gave the harmonic vibrations (by finite differences), the dipoles, the Mayer bond orders and the Hirshfeld charges, whose free atoms are spherical, spin-restricted Hartree–Fock ones.", "energies": "Single points on those structures in def2-TZVPD, with no counterpoise correction. ωB97M-V is the main method, and each molecule has the spin that is lowest in it. Open shells are unrestricted, and so is a singlet saddle, pair's complex or molecule with a partly filled d shell, where ωB97X-D3(BJ) finds that lower. Those states were tested for stability only in that functional, from which the others start. The d⁰ molecules of Cr, Ru and Os were tested too, unless a doubt says otherwise, but are taken as open shells only where all four functionals prefer that by 8 kJ/mol or more, since exact exchange favours it. Other singlet molecules are restricted and untested. r²SCAN has no exact exchange, and usually puts barriers too low. Spin–orbit coupling is left out, but for the levels of free O, OH and halogen atoms, which are from separate first-order PBE0 runs in our DFT code.", "CCSD(T)": "On restricted Hartree–Fock orbitals with a frozen core, in def2-TZVPP, plus MP2's change on going to def2-QZVPP. It isn't extrapolated to a complete basis. Transition metals' outer s and p shells, and the d shells of Ga to Br and In to I, are correlated in these valence bases with no counterpoise correction, which overbinds their saddles and complexes (by up to 26 kJ/mol, or 39%, in a few tests in MP2).", "thermal_terms": "Ideal gases at 1 bar, of rigid rotors with unscaled harmonic vibrations, each in one conformer. The entropy of modes under about 100 cm⁻¹ is damped by Grimme's formula. All the methods share these terms.", "rates": "Transition-state theory from the free reactants over each saddle, with Eckart's tunnelling. That is in series with their meeting, as hard spheres 5 Å across, and with the products' parting, by detailed balance with such a meeting (or for a single product, with its falling apart at kT/h). They're forward rates, in the limit of high pressure, with any complex in a steady state. An error of 10 kJ/mol changes one eightfold at 300 °C. The shared entropies' error can be tenfold too, and isn't in the spread."}, "known_errors": ["Against measurements on small molecules, ωB97M-V missed three of our five marks. Its reaction enthalpies are off by 7 kJ/mol on average (8%) in 27 cases with no transition metal, which passed, and by 20 (24%) in 14 with one, which missed. Its 16 rates of abstraction are off threefold on average, which passed. Its 12 other rates are off twentyfold, and their changes between like cases by 106%, which missed. The worst are its only two of transition metals: Ti(NMe2)4 with NH3 is ten million times too slow, for no known reason, and Fe(CO)4 with H2, which changes spin, 20,000 times too fast. Its 20 activation energies are off by 7 kJ/mol (42%), which missed. In that order CCSD(T), which lacks that Ti case, is off by 6%, 16%, elevenfold, eightfold and 21%. Four more cases have no calculated rate. Nearly all the rates are of silanes and germanes, and none is of Mo, W, Ru, Rh or Ir, nor of an exchange between centres, a silylation, an addition to an oxo or a transfer of O.", "In 47 random cases with a rate, most of them small, a separate search from other random starts gave one over ten times higher in 1 (2%), by 300,000 times, and over ten times lower in 2.", "DFT refines only the potential's lowest saddle for a stage, unless that fails. "], "molecules": {"AlF3": {"spin": "singlet", "reacting_bonds": ["Al–F 1.64 Å, order 1.15"], "charges_e": ["Al +0.86"], "dipole_D": 0.0, "symmetry_number": 6}, "CH3SH": {"spin": "singlet", "reacting_bonds": ["H–S 1.34 Å, order 0.98"], "dipole_D": 1.59, "symmetry_number": 1}, "Al(CH3S)F2": {"spin": "singlet", "reacting_bonds": ["Al–S 2.14 Å, order 1.30"], "charges_e": ["Al +0.68"], "dipole_D": 2.2, "symmetry_number": 1}, "HF": {"spin": "singlet", "reacting_bonds": ["H–F 0.93 Å, order 0.97"], "dipole_D": 1.9, "symmetry_number": 1}}, "reaction_enthalpy_at_298_K_kJ_mol": {"ωB97M-V": 72.8, "PW6B95-D3(BJ)": 70.5, "PBE0-D3(BJ)": 63.5, "r²SCAN-D4": 72.6, "CCSD(T)": 75.5, "range": "12.0 kJ/mol, 17% of their mean size", "signs": "agree"}, "of_which_zero_point_kJ_mol": 0.1, "reaction_entropy_at_298_K_J_mol_K": -3.0, "ωB97M-V_reaction_free_energy_at_1_bar_kJ_mol": {"100 °C": 74.5, "200 °C": 75.5, "300 °C": 76.4, "400 °C": 77.3}, "paths": [{"whole_spin": "singlet", "tries": 64, "path": "The lowest found. A lower one may exist.", "stages": [{"no_barrier": "On the potential the free products can fall together into the reactants' complex with no barrier. ωB97X-D3(BJ) single points at 22 places on that approach, from +1 to -192 kJ/mol over those molecules in their lowest spins, show none over 4 kJ/mol, though one between two of them wouldn't show, and that functional and basis tend to bind more than ωB97M-V does."}], "lowest_complexes_found": [{"what": "the reactants' complex", "enthalpy_over_the_free_reactants_at_298_K_kJ_mol": {"ωB97M-V": -103.8, "PW6B95-D3(BJ)": -106.3, "PBE0-D3(BJ)": -109.4, "r²SCAN-D4": -111.4, "range": "7.6 kJ/mol, 7% of their mean size", "signs": "agree"}, "entropy_at_298_K_J_mol_K": -142.1, "parting": ["Al–F 1.66 Å, order 1.05", "H–S 1.34 Å, order 0.94"], "forming": ["Al–S 2.40 Å, order 0.57", "H–F 3.05 Å, order 0.00"], "charge_on_the_first_reactants_atoms_e": -0.38}]}], "rates": {"no_saddle": "The methods enter only by the reaction's free energy, so their agreement says nothing of the rate's error.", "°C": [100, 200, 300, 400], "log10_rate_constant_cm3_per_molecule_and_s": {"ωB97M-V": [-19.7, -17.6, -16.1, -15.1], "PW6B95-D3(BJ)": [-19.4, -17.3, -15.9, -15.0], "PBE0-D3(BJ)": [-18.4, -16.5, -15.3, -14.4], "r²SCAN-D4": [-19.7, -17.5, -16.1, -15.1], "CCSD(T)": [-20.1, -17.9, -16.4, -15.4], "range": [1.7, 1.4, 1.1, 1.0]}, "ωB97M-V_log10_chance_per_collision": [-10.3, -8.2, -6.8, -5.9], "ωB97M-V_limited_at_300_°C_by": "the products' parting, so this is only a ceiling, and the need to line up can make the real rate far lower"}, "run_times": ["search over shapes, conformers and spins, with the learned potential OrbMol-v2, 4 runs (2 to 8 atoms): 12 to 19 s each on 4 vCPUs (AMD EPYC).", "ωB97X-D3(BJ) relaxations and vibrations, and single points in four functionals, in PySCF, 3 runs (2 to 6 atoms): 10 to 55 s each on 4 vCPUs (AMD EPYC).", "ωB97X-D3(BJ) relaxations and vibrations, and single points in four functionals, in PySCF (8 atoms): 167 s on 8 vCPUs (AMD EPYC).", "search for a reaction's path, with the learned potential OrbMol-v2 (10 atoms): 180 s on 16 vCPUs (AMD EPYC).", "ωB97X-D3(BJ) single points along a path, in PySCF (10 atoms): 145 s on 8 vCPUs (AMD EPYC).", "ωB97X-D3(BJ) relaxation of a complex, its vibrations, and single points in four functionals, in PySCF (10 atoms): 287 s on 8 vCPUs (AMD EPYC).", "CCSD(T) in a triple-zeta basis, and MP2 in that and a quadruple-zeta one, in PySCF, 3 runs (2 to 6 atoms): 4 to 43 s each on 4 vCPUs (AMD EPYC).", "CCSD(T) in a triple-zeta basis, and MP2 in that and a quadruple-zeta one, in PySCF (8 atoms): 393 s on 8 vCPUs (AMD EPYC)."]}